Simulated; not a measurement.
{"formula": "Rb3Ru2Br9", "space_group": "P6_3/mmc", "property": "Bader charges", "method": {"name": "r²SCAN+rVV10, with Bader's analysis of the density", "program": "our DFT code", "known_error": "In our tests on over 100 crystals, our DFT code's and VASP's mean charges of an element differed by 0.01 e in the median, and by about 0.3 e at most, in perchlorates, where our DFT code's match a calculation with all the electrons."}, "notes": ["Sites are numbered by element in the order of the structure's list, and are given only where an element's atoms differ by 0.05 e or more.", "A Bader charge is not an oxidation state: in a salt it's usually smaller, and in an alloy it also counts how the atoms share the space.", "Our own script averages the atoms' charges, and gives any maximum of the density on a bond between two like atoms of a non-metal or metalloid to those atoms."], "caution": "The crystal's structure or ground state is in some doubt; see the notes after the results.", "structure": {"cell": {"a": 7.338, "c": 17.814}, "sites": [["Rb", "2b", 0, 0, 0.25], ["Rb", "4f", "1/3", "2/3", 0.069], ["Ru", "4f", "1/3", "2/3", 0.6741], ["Br", "6h", 0.4995, -0.001, 0.25], ["Br", "12k", 0.1736, 0.3472, 0.5922]], "relaxed_in": "r²SCAN+rVV10", "starting_structure": "a guess, made by putting other elements into another crystal's structure, and relaxing or resizing it with learned potentials"}, "values": {"mean_charges_e": {"Rb": 0.86, "Ru": 0.86, "Br": -0.48}, "charges_of_unlike_sites_e": {"Br1": -0.41, "Br2": -0.51}, "mean_basin_volumes_Å3": {"Rb": 27.8, "Ru": 14.1, "Br": 33.7}}, "ground_state": {"method": "r²SCAN+rVV10", "program": "our DFT code", "energy_above_hull_meV_per_atom": 0, "magnetic_order": "none"}, "notes_on_the_results": {"notes": ["The remaining notes are on the crystal's structure and ground state.", "In r²SCAN+rVV10, a gap as narrow as this crystal's is often half the real one, or less."]}, "run_times": {"this_property": ["Our DFT code, r²SCAN+rVV10 single point with Bader charges (28 atoms, 75 k-points): 22 s on 16 vCPUs (Intel Xeon)."]}}